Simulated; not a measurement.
{"formula": "Ba3Sr2Ti5O15", "space_group": "C2/m", "property": "the electronic and static permittivities, Born charges and optical vibrations at Γ", "method": {"name": "the dielectric response, starting from the crystal as relaxed in HSE06", "program": "our DFT code", "run_in": "HSE06", "by_quantity": ["birefringence: HSE06, of the electrons alone, at long wavelengths; in size", "refractive index: HSE06, of the electrons alone, at long wavelengths"], "in_general": "Perturbation theory gives the electronic permittivity and, except in most magnets, the Born charges. Where it can't take the ground state's functional, another stands in. Harmonic vibrations give the ions' part. Against measurements, r²SCAN's electronic permittivity was typically 5% off (HSE06's 2%), at worst 31% high or 66% low, and the top frequency 3%. Across 120 crystals, r²SCAN's static permittivity was typically 4% off below 20, and 21% above. Our DFT code gives the electrons' response and force constants. A repeat uses VASP. Our own scripts take slopes where runs give only forces or Berry phases, impose symmetry and sum rules, find the modes, and apply Gonze and Lee's formulas.", "caveats": ["Our DFT code calculated the response to a field and the vibrations at Γ by perturbation theory in HSE06, for the relaxed crystal. The force constants come from a coarser k-mesh than usual, and are corrected by the change that r²SCAN shows between the two. The field's k-mesh was a little too coarse. So the response is corrected by two thirds of the change that r²SCAN shows from that mesh to a converged one, since HSE06's electronic permittivity changed by about that share in our tests.", "Those differ slightly, which adds to the error of any difference between the runs, and can by itself fail a check.", "The real crystal has Ba and Sr at random. This is an ordered model of it, in a supercell of five formula units, which isn't cubic."]}, "caution": "Some of these results are doubtful; see the notes after them.", "values": {"electronic_permittivity": 5.3, "static_permittivity": null, "refractive_index": 2.303, "birefringence": 0.003, "lowest_optical_vibration_at_Γ_in_cm⁻¹": -196, "highest_vibration_at_Γ_without_the_longitudinal_shift_in_cm⁻¹": 786, "highest_vibration_at_Γ_with_the_longitudinal_shift_in_cm⁻¹": 786}, "structure": {"cell": {"a": 16.726, "b": 5.58, "c": 6.834, "beta": 105.8}, "sites": [["Ba", "2a", 0, 0, 0], ["Ba", "4i", 0.4001, 0, 0.6014], ["Sr", "4i", 0.1996, 0, 0.8005], ["Ti", "2c", 0, 0, 0.5], ["Ti", "4i", 0.2011, 0, 0.2999], ["Ti", "4i", 0.3979, 0, 0.0995], ["O", "2b", 0, 0.5, 0], ["O", "4f", 0.25, 0.25, 0.5], ["O", "4i", 0.1006, 0, 0.3997], ["O", "4i", 0.2994, 0, 0.1989], ["O", "8j", 0.0522, 0.2476, 0.7002], ["O", "8j", 0.1531, 0.2505, 0.0973]], "relaxed_in": "HSE06", "starting_structure": "a guess, made by putting Sr on some of the Ba sites of a supercell of BaTiO3"}, "notes_on_the_results": {"notes": ["Our DFT code calculated the response to a field and the vibrations at Γ by perturbation theory in HSE06, for the relaxed crystal. The force constants come from a coarser k-mesh than usual, and are corrected by the change that r²SCAN shows between the two. The field's k-mesh was a little too coarse. So the response is corrected by two thirds of the change that r²SCAN shows from that mesh to a converged one, since HSE06's electronic permittivity changed by about that share in our tests. Uncorrected, its mean is 5.24.", "Electronic permittivity ε∞, with the ions held: 5.30 along b, and from 5.30 to 5.31 in the plane of a and c, with a mean of 5.30. Well below the gap and above the vibrations, the mean gives a refractive index of 2.303, and the birefringence is 0.003.", "Born charges in e, as means over directions, with their range over an element's sites: Ba +2.73 to +2.74, Sr +2.56, Ti +6.88 to +6.96, O −3.22 to −3.18.", "The static permittivity is too unsure to count as a result. A vibration at Γ is imaginary, at 196i cm⁻¹, so in HSE06 the crystal would distort, unless zero-point motion or heat holds it. The ions' response holds only at a minimum. Moving the atoms along the vibration at 196i cm⁻¹ would lower the space group to Cm. From the electrons and the real vibrations alone, the static permittivity would be 7.60 along b, and from 7.61 to 7.82 in the plane of a and c, with a mean of 7.68.", "Optical vibrations at Γ, without the longitudinal shift, run from 196i to 786 cm⁻¹, and number 72. Other imaginary ones lie at 196i and 194i cm⁻¹. The lowest one's kinetic energy is 56% O and 43% Ti, and the highest one's 97% O. With the field that a long polar wave brings, the polar vibrations reach 785 cm⁻¹ at most, so the highest frequency is still the 786 of one that isn't polar.", "By site, the lowest vibration's kinetic energy is 17% Ti3, 17% Ti2, 12% O3, 11% O6 and 10% O5."], "on_the_method": {"caveats": ["The static permittivity is too unsure to count as a result. A vibration at Γ is imaginary, at 196i cm⁻¹, so in HSE06 the crystal would distort, unless zero-point motion or heat holds it.", "Other imaginary ones lie at 196i and 194i cm⁻¹."]}}, "run_times": {"this_calculation": ["Our DFT code, HSE06 DFPT Γ-point phonons with their ground state (25 atoms, 15 k-points): 10 min on 16 vCPUs (AMD EPYC).", "Our DFT code, r²SCAN DFPT Γ-point phonons with their ground state, 2 runs (25 atoms): 40 s (15 k-points) and 62 s (60 k-points) on 16 vCPUs (AMD EPYC).", "Our DFT code, HSE06 single point (25 atoms, 16 k-points): 22 s on 16 vCPUs (AMD EPYC).", "Our DFT code, HSE06 DFPT permittivity and Born charges with their ground state (25 atoms, 16 k-points): 11 min on 16 vCPUs (AMD EPYC).", "Our DFT code, r²SCAN DFPT permittivity and Born charges with their ground state (25 atoms, 16 k-points): 53 s on 16 vCPUs (AMD EPYC).", "Our DFT code, r²SCAN DFPT permittivity and Born charges with their ground state (25 atoms, 60 k-points, further k-points of its own for the field's response): 45 s on 16 vCPUs (AMD EPYC).", "Together these used 6.6 vCPU-hours."]}}